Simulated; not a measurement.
{"material": "Cmcm BaPd(010) on Cmcm InI(001)", "family": "metals on semiconductors and insulators", "design": {"substrate": "InI", "film": "BaPd", "fit": 1}, "method": "One abrupt interface between two stoichiometric slabs in vacuum, at 0 K, with the film strained to the substrate. Indices are on the axes of each space group's standard setting. Each crystal was relaxed beforehand in r²SCAN+rVV10 in VASP. The learned potential PET-MAD ranked its faces and endings, and with D3 chose the arrangement, and but for magnetic metals and some other magnets set the film's thinning and inner displacements and each slab's far face, which DFT holds as they are. r²SCAN+rVV10 in our DFT code (PAW, 480 eV, dipole correction) relaxed up to 6 Å on each side of the interface, and the same atoms of each slab alone, for up to three pairs of endings. The values are those of the pair with the highest work of separation less the cost of its two cuts, which is the potential's less what the bare slabs gain in DFT. Band edges are those of the unstrained bulk crystals in HSE06, plus any spin–orbit shift from r²SCAN in VASP, lined up by the atoms' potentials in each slab's middle, and followed to the interface along any field there.", "check_against_measurements": {"summary": "The barriers were compared with published measurements on 249 pairs, whatever face was measured and with a pair's two barriers related by its measured gap, and were 0.45 eV off for electrons and 0.53 for holes (root mean square), with the largest misses on wide gaps. Their differences between two substrates under one metal beat predicting none, though for electrons only narrowly without the gaps of over 5 eV, but those between two metals on one substrate didn't: they were 0.44 eV off against 0.38, though 70% of those measured at 0.2 eV or more had the right sign. The works were compared with those of 62 pairs, mostly from liquid drops on ceramics or glass and then raised by 28% (the median by which the solid metals' calculated surface energies exceed their liquids' measured surface tensions), and were 0.76 J/m² too high on average, most of all on nitrides, SiC and diamond, and their differences were worse than predicting none (1.04 against 0.54 J/m²). The dipole is unchecked. Where two metals' barriers were calculated to differ by 0.65 eV or more, the measured difference was typically a third of that, so a ranking of metals is the calculation's, and may not hold in real contacts. The 25 electron barriers that were calculated at 0.6 eV or less, with 1.5 eV or more for holes, were 0.5 eV too low on average. About a fifth of the library was added after this comparison: most of its magnets, ordered alloys and semimetals, every crystal of over 24 atoms, and those with Pr, Nd or a noble gas. Eleven electron barriers with those metals, seven of them Cr's, were then 0.77 eV off, or 0.43 without Cr on BN, which was 2.2 eV too low. Three more were stopped unfinished.", "properties": {"electron barrier": {"bar": "missed, with an error in a change of substrate of 0.63 eV, against a bar of 0.40 and 1.31 for predicting no change", "least_change_taken_as_resolved": "0.65 eV"}, "hole barrier": {"bar": "missed, with an error in a change of substrate of 0.80 eV, against a bar of 0.40 and 1.71 for predicting no change", "least_change_taken_as_resolved": "0.8 eV"}}, "failed": {"a barrier's change between two metals on one substrate": "an error of 0.44 eV, against a bar of 0.40 and 0.38 for predicting no change", "work of separation": "an error in a change of 1.04 J/m², against a bar of 0.45 and 0.54 for predicting no change"}}, "known_limit": "Against measurements of liquid metals on crystals with a gap, this method's works of separation did worse than predicting no change. They are those of ideal, clean faces, and can be many times the measured ones, above all on diamond, SiC and nitrides. Our DFT code often warns that a k-mesh, which is shifted off Γ, lacks the crystal's symmetry. For 107 bulk crystals with that warning, the HSE06 gaps were within 0.1 eV of VASP's. Its effect on the slabs is untested.", "warnings": ["Nothing tests how far the two crystals would react in time, or whether this interface could be grown. Other faces, endings or oxygen contents can give very different values."], "caution": "Some of these results are doubtful; see the notes after them.", "substrate": {"formula": "InI", "space_group": "Cmcm", "lattice_lengths_A": [4.852, 12.628, 4.711], "face": "(001)", "cells_in_the_ending": 1, "outer_planes_before_relaxing": "InI, InI at 2.4 Å", "on_the_relaxed_bare_face": "each element's outermost atom lies at a depth of 0.0 Å for I and 0.1 Å for In", "hse06_gap_eV": 1.42, "r2scan_rvv10_gap_without_spin_orbit_coupling_eV": 1.26, "spin_orbit_coupling_included": true, "bare_ionisation_energy_eV": 4.98, "bare_electron_affinity_eV": 3.56}, "film": {"formula": "BaPd", "space_group": "Cmcm", "lattice_lengths_A": [4.395, 11.812, 4.611], "face": "(010)", "cells_in_the_ending": 1, "outer_planes_before_relaxing": "Ba, Pd at 0.8 Å, Pd at 2.5 Å", "on_the_relaxed_bare_face": "each element's outermost atom lies at a depth of 0.0 Å for Ba and 1.0 Å for Pd", "note": "The lattice lengths are the unstrained crystal's, and the bare levels the strained film's.", "bare_work_function_eV": 2.11}, "fit": "6 cells of BaPd(010) on 4 of InI(001), with [001] along [310], in 122.5 Å² and 128 atoms; the film is strained by +4.6% and −3.6% in the plane and −1.1% along its normal", "values": {"electron_barrier_eV": 0.43, "hole_barrier_eV": 0.99, "work_of_separation_J_per_m2": 0.92, "shortest_distance_across_A": 2.68, "interface_dipole_eV": -1.87}, "standard_errors": {}, "definitions": {"electron_barrier_eV": "The substrate's conduction edge less the Fermi level.", "hole_barrier_eV": "The Fermi level less the substrate's valence edge.", "work_of_separation_J_per_m2": "The energy to part the interface into two relaxed slabs, with the film still strained.", "shortest_distance_across_A": "The shortest distance between an atom of the substrate and one of the film.", "interface_dipole_eV": "How far joining raises the film's levels against the substrate's, from where a common vacuum level puts them."}, "search": ["the learned potential PET-MAD, with D3's dispersion, relaxed 32 placings, and has a work of separation of 0.99 J/m² for this one", "InI ends, before relaxing and in one cell of its face, in InI, InI at 2.4 Å", "BaPd ends, before relaxing and in one cell of its face, in Ba, Pd at 0.8 Å, Pd at 2.5 Å"], "other_endings": [], "bonding": "shortest distance across 2.68 Å (Pd–In, the film's atom first); contacts within 1.17 times their covalent radii and 0.7 Å of both atoms' shortest: Pd–In 2.4 per nm² at 2.68–2.76 Å, Pd–I 2.4 per nm² at 2.76–2.80 Å, Ba–In 0.8 per nm² at 3.37 Å, Ba–I 5.7 per nm² at 3.41–3.66 Å", "structure": {"cell_A": [[7.278, 6.314, 0.0], [-4.852, 12.628, 0.0], [0.0, 0.0, 46.08]], "symbols": "In I In I In I In I In I In I In I In I In I In I In I In I In I In I In I In I In I In I In I In I In I In I In I In I In I In I In I In I In I In I In I In I In I In I In I In I In I In I In I In I Ba Pd Pd Ba Ba Pd Pd Ba Ba Pd Pd Ba Ba Pd Pd Ba Ba Pd Pd Ba Ba Pd Pd Ba Ba Pd Pd Ba Ba Pd Pd Ba Ba Pd Pd Ba Ba Pd Pd Ba Ba Pd Pd Ba Ba Pd Pd Ba", "substrate_atoms": 80, "positions_from_the_learned_potential_A": [[-0.01, 11.12, 6.66], [-0.0, 7.94, 6.55], [2.44, 7.49, 8.8], [2.42, 10.7, 8.9], [-0.0, 11.37, 11.29], [0.0, 8.16, 11.29], [2.43, 7.57, 13.65], [2.43, 10.78, 13.65], [-0.0, 11.37, 16.0], [0.0, 8.16, 16.0], [2.43, 7.57, 18.36], [2.43, 10.78, 18.36], [-0.0, 11.37, 20.71], [0.0, 8.16, 20.71], [2.43, 7.57, 23.07], [2.43, 10.78, 23.07], [0.08, 11.06, 25.1], [-0.15, 8.08, 25.45], [2.92, 6.69, 28.34], [3.24, 9.47, 26.95], [2.42, 17.43, 6.66], [2.42, 14.26, 6.55], [-2.41, 7.49, 8.8], [-2.43, 10.7, 8.9], [2.43, 17.68, 11.29], [2.43, 14.48, 11.29], [-2.43, 7.57, 13.65], [-2.43, 10.78, 13.65], [2.43, 17.68, 16.0], [2.43, 14.48, 16.0], [-2.43, 7.57, 18.36], [-2.43, 10.78, 18.36], [2.43, 17.68, 20.71], [2.43, 14.48, 20.71], [-2.43, 7.57, 23.07], [-2.43, 10.78, 23.07], [-3.51, 12.53, 25.75], [2.26, 14.75, 25.33], [3.68, 12.95, 28.58], [0.05, 9.8, 29.05], [2.42, 4.8, 6.66], [-2.43, 14.26, 6.55], [0.01, 13.8, 8.8], [4.85, 4.38, 8.9], [2.43, 5.06, 11.29], [-2.43, 14.48, 11.29], [0.0, 13.89, 13.65], [4.85, 4.47, 13.65], [2.43, 5.06, 16.0], [-2.43, 14.48, 16.0], [0.0, 13.89, 18.36], [4.85, 4.47, 18.36], [2.43, 5.06, 20.71], [-2.43, 14.48, 20.71], [0.0, 13.89, 23.07], [4.85, 4.47, 23.07], [2.55, 5.66, 25.48], [2.78, 2.79, 26.61], [0.88, 12.84, 27.36], [1.22, 15.96, 29.04], [4.84, 11.12, 6.66], [4.85, 7.94, 6.55], [0.01, 1.18, 8.8], [-0.0, 4.38, 8.9], [4.85, 11.37, 11.29], [4.85, 8.16, 11.29], [0.0, 1.26, 13.65], [-0.0, 4.47, 13.65], [4.85, 11.37, 16.0], [4.85, 8.16, 16.0], [0.0, 1.26, 18.36], [-0.0, 4.47, 18.36], [4.85, 11.37, 20.71], [4.85, 8.16, 20.71], [0.0, 1.26, 23.07], [-0.0, 4.47, 23.07], [4.53, 12.32, 25.74], [5.68, 6.45, 26.75], [-2.05, 12.69, 28.4], [-0.54, 3.62, 28.8], [3.06, 6.68, 39.53], [6.3, 6.68, 38.55], [4.47, 5.1, 37.09], [4.87, 8.25, 36.26], [4.44, 5.15, 33.71], [4.85, 8.12, 32.8], [3.11, 6.65, 31.01], [3.46, 9.77, 30.38], [-0.58, 3.52, 39.53], [2.66, 3.52, 38.55], [0.83, 1.94, 37.09], [1.23, 5.09, 36.26], [0.9, 1.89, 33.7], [1.4, 5.12, 32.77], [-0.54, 3.46, 31.65], [-0.2, 6.64, 30.37], [3.87, 12.99, 39.53], [-0.17, 6.68, 38.55], [5.28, 11.41, 37.09], [-1.6, 8.25, 36.26], [5.34, 11.34, 33.77], [-1.64, 8.1, 32.99], [3.91, 12.92, 31.27], [-2.99, 9.79, 30.57], [0.23, 9.83, 39.53], [3.47, 9.83, 38.55], [1.64, 8.25, 37.09], [2.04, 11.41, 36.26], [1.76, 8.1, 33.77], [2.23, 11.37, 33.03], [0.26, 9.78, 31.91], [0.69, 12.92, 30.74], [1.04, 16.15, 39.53], [-3.0, 9.83, 38.55], [2.45, 14.57, 37.09], [2.85, 17.72, 36.26], [2.53, 14.49, 33.85], [-4.28, 11.52, 32.88], [1.09, 16.14, 31.86], [6.42, 6.67, 30.17], [-2.6, 12.99, 39.53], [0.64, 12.99, 38.55], [-1.19, 11.41, 37.09], [-0.79, 14.56, 36.26], [-1.24, 11.44, 33.83], [-0.89, 14.53, 32.94], [-2.53, 12.98, 31.09], [2.72, 3.46, 30.15]], "relaxed_positions_A": [[-0.01, 11.12, 6.66], [-0.0, 7.94, 6.55], [2.44, 7.49, 8.8], [2.42, 10.7, 8.9], [0.0, 11.37, 11.29], [0.0, 8.16, 11.29], [2.43, 7.57, 13.65], [2.43, 10.78, 13.65], [0.0, 11.37, 16.0], [0.0, 8.16, 16.0], [2.43, 7.57, 18.36], [2.43, 10.78, 18.36], [0.0, 11.37, 20.71], [0.0, 8.16, 20.71], [2.43, 7.57, 23.07], [2.43, 10.78, 23.07], [0.07, 11.11, 25.07], [-0.18, 8.16, 25.42], [2.95, 6.69, 28.38], [3.3, 9.46, 26.94], [2.42, 17.43, 6.66], [2.42, 14.26, 6.55], [-2.41, 7.49, 8.8], [-2.43, 10.7, 8.9], [2.43, 17.68, 11.29], [2.43, 14.48, 11.29], [-2.43, 7.57, 13.65], [-2.43, 10.78, 13.65], [2.43, 17.68, 16.0], [2.43, 14.48, 16.0], [-2.43, 7.57, 18.36], [-2.43, 10.78, 18.36], [2.43, 17.68, 20.71], [2.43, 14.48, 20.71], [-2.43, 7.57, 23.07], [-2.43, 10.78, 23.07], [-3.54, 12.58, 25.81], [2.26, 14.75, 25.35], [3.7, 12.95, 28.63], [0.14, 9.81, 29.1], [2.42, 4.8, 6.66], [-2.43, 14.26, 6.55], [0.01, 13.8, 8.8], [4.85, 4.38, 8.9], [2.43, 5.06, 11.29], [-2.43, 14.48, 11.29], [0.0, 13.89, 13.65], [4.85, 4.47, 13.65], [2.43, 5.06, 16.0], [-2.43, 14.48, 16.0], [0.0, 13.89, 18.36], [4.85, 4.47, 18.36], [2.43, 5.06, 20.71], [-2.43, 14.48, 20.71], [0.0, 13.89, 23.07], [4.85, 4.47, 23.07], [2.49, 5.67, 25.56], [2.78, 2.77, 26.61], [0.89, 12.85, 27.4], [1.23, 15.94, 29.08], [4.84, 11.12, 6.66], [4.85, 7.94, 6.55], [0.01, 1.18, 8.8], [-0.0, 4.38, 8.9], [4.85, 11.37, 11.29], [4.85, 8.16, 11.29], [0.0, 1.26, 13.65], [0.0, 4.47, 13.65], [4.85, 11.37, 16.0], [4.85, 8.16, 16.0], [0.0, 1.26, 18.36], [0.0, 4.47, 18.36], [4.85, 11.37, 20.71], [4.85, 8.16, 20.71], [0.0, 1.26, 23.07], [0.0, 4.47, 23.07], [4.53, 12.33, 25.83], [5.63, 6.37, 26.74], [-2.05, 12.72, 28.44], [-0.51, 3.57, 28.85], [3.17, 6.61, 39.58], [6.4, 6.61, 38.6], [4.58, 5.03, 37.14], [4.98, 8.18, 36.3], [4.48, 5.14, 33.75], [4.89, 8.12, 32.8], [3.12, 6.64, 31.06], [3.5, 9.8, 30.4], [-0.47, 3.45, 39.58], [2.77, 3.45, 38.6], [0.94, 1.87, 37.14], [1.34, 5.03, 36.3], [0.93, 1.89, 33.75], [1.42, 5.11, 32.78], [-0.52, 3.47, 31.65], [-0.19, 6.62, 30.36], [3.98, 12.93, 39.58], [-0.06, 6.61, 38.6], [5.38, 11.35, 37.14], [-1.49, 8.18, 36.3], [5.35, 11.37, 33.81], [-1.62, 8.13, 32.97], [3.95, 12.95, 31.31], [-2.96, 9.8, 30.52], [0.34, 9.77, 39.58], [3.57, 9.77, 38.6], [1.75, 8.19, 37.14], [2.15, 11.34, 36.3], [1.79, 8.11, 33.79], [2.23, 11.39, 33.04], [0.29, 9.78, 31.88], [0.7, 12.92, 30.76], [1.15, 16.08, 39.58], [-2.9, 9.77, 38.6], [2.55, 14.5, 37.14], [2.96, 17.65, 36.3], [2.57, 14.51, 33.88], [-4.27, 11.52, 32.89], [1.13, 16.14, 31.83], [6.45, 6.66, 30.18], [-2.49, 12.93, 39.58], [0.74, 12.93, 38.6], [-1.08, 11.35, 37.14], [-0.68, 14.5, 36.3], [-1.2, 11.42, 33.87], [-0.85, 14.53, 32.95], [-2.53, 12.97, 31.14], [2.74, 3.46, 30.2]], "largest_force_eV_per_A": 0.04}, "notes_on_the_results": {"warnings": ["The joined cell has rearranged, moving an atom of In in InI by 3.1 Å, and another search could end elsewhere.", "The crystals have begun to react or mix, and the values include that. These atoms have lost at least half of their shortest bonds to their own crystal, and are bonded to the other: 1 I of InI (from In to Pd)."]}, "run_times": ["structure search with the learned potential PET-MAD and D3 (128 atoms): 339 s on 16 vCPUs (AMD EPYC).", "r²SCAN+rVV10 potentials and edges of a bulk crystal in our DFT code (4 atoms): 4 s on 16 vCPUs (AMD EPYC).", "HSE06 band edges of a bulk crystal in our DFT code (4 atoms): 8 s on 16 vCPUs (AMD EPYC).", "r²SCAN+rVV10 relaxation of a slab in our DFT code, 3 runs (48 to 128 atoms): 318 to 4,581 s each on 16 vCPUs (Intel Xeon).", "r²SCAN+rVV10 single point of a slab in our DFT code (128 atoms): 1,424 s on 60 vCPUs (Intel Xeon).", "r²SCAN+rVV10 relaxation of a slab in our DFT code (80 atoms): 177 s on 16 vCPUs (Intel Xeon).", "r²SCAN+rVV10 single point of a slab in our DFT code (80 atoms): 391 s on 16 vCPUs (Intel Xeon).", "r²SCAN+rVV10 single point of a slab in our DFT code (48 atoms): 339 s on 16 vCPUs (AMD EPYC)."]}